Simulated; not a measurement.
{"reaction": "VOCl3 + SiH4 → V(SiH3)(OH)Cl3", "what": "Addition in the gas: the H–SiH3 bond of SiH4 adds across V=O, with SiH3 going to V.", "about": "One reaction of two uncharged molecules in the gas. The first is a precursor for atomic layer or chemical vapour deposition, a fragment of one or the product of its earlier exchanges, and the other a co-reactant, etchant, by-product or radical that it may meet. Such reactions run where doses overlap, and are only analogues of those on a surface. The reaction was listed by rule, so the same pair may react faster in another way, and its molecules may never have been made. Each is taken as a monomer, though some, such as BH3 and many of Al's, dimerise. Formulas show which atoms are joined, and no multiple bonds.", "method": {"program": "PySCF 2.15.1, in Gaussian basis sets with density fitting. Elements beyond Kr have scalar-relativistic core potentials, and lighter ones no relativity.", "search": "The learned potential OrbMol-v2 searched each molecule's shapes, conformers and spins. It sought the path from random guesses with the bonds half made, and by drawing the free molecules together, and followed each saddle down on both sides. Isomers of one complex are taken to interconvert freely.", "structures": "The lowest few forms of each molecule and the lowest path's saddles were relaxed in ωB97X-D3(BJ), in def2-TZVP with def2-SVP on C and H. So were that path's intermediates, and the reactants' complex and the deepest one where the potential binds them by over 34 kJ/mol, in one whole spin. That functional also gave the harmonic vibrations (by finite differences), the dipoles, the Mayer bond orders and the Hirshfeld charges, whose free atoms are spherical, spin-restricted Hartree–Fock ones.", "energies": "Single points on those structures in def2-TZVPD, with no counterpoise correction. ωB97M-V is the main method, and each molecule has the spin that is lowest in it. Open shells are unrestricted, and so is a singlet saddle, pair's complex or molecule with a partly filled d shell, where ωB97X-D3(BJ) finds that lower. Those states were tested for stability only in that functional, from which the others start. The d⁰ molecules of Cr, Ru and Os were tested too, unless a doubt says otherwise, but are taken as open shells only where all four functionals prefer that by 8 kJ/mol or more, since exact exchange favours it. Other singlet molecules are restricted and untested. r²SCAN has no exact exchange, and usually puts barriers too low. Spin–orbit coupling is left out, but for the levels of free O, OH and halogen atoms, which are from separate first-order PBE0 runs in our DFT code.", "CCSD(T)": "On restricted Hartree–Fock orbitals with a frozen core, in def2-TZVPP, plus MP2's change on going to def2-QZVPP. It isn't extrapolated to a complete basis. Transition metals' outer s and p shells, and the d shells of Ga to Br and In to I, are correlated in these valence bases with no counterpoise correction, which overbinds their saddles and complexes (by up to 26 kJ/mol, or 39%, in a few tests in MP2).", "thermal_terms": "Ideal gases at 1 bar, of rigid rotors with unscaled harmonic vibrations, each in one conformer. The entropy of modes under about 100 cm⁻¹ is damped by Grimme's formula. All the methods share these terms.", "rates": "Transition-state theory from the free reactants over each saddle, with Eckart's tunnelling. That is in series with their meeting, as hard spheres 5 Å across, and with the products' parting, by detailed balance with such a meeting (or for a single product, with its falling apart at kT/h). They're forward rates, in the limit of high pressure, with any complex in a steady state. An error of 10 kJ/mol changes one eightfold at 300 °C. The shared entropies' error can be tenfold too, and isn't in the spread."}, "known_errors": ["Against measurements on small molecules, ωB97M-V missed three of our five marks. Its reaction enthalpies are off by 7 kJ/mol on average (8%) in 27 cases with no transition metal, which passed, and by 20 (24%) in 14 with one, which missed. Its 16 rates of abstraction are off threefold on average, which passed. Its 12 other rates are off twentyfold, and their changes between like cases by 106%, which missed. The worst are its only two of transition metals: Ti(NMe2)4 with NH3 is ten million times too slow, for no known reason, and Fe(CO)4 with H2, which changes spin, 20,000 times too fast. Its 20 activation energies are off by 7 kJ/mol (42%), which missed. In that order CCSD(T), which lacks that Ti case, is off by 6%, 16%, elevenfold, eightfold and 21%. Four more cases have no calculated rate. Nearly all the rates are of silanes and germanes, and none is of Mo, W, Ru, Rh or Ir, nor of an exchange between centres, a silylation, an addition to an oxo or a transfer of O.", "In 47 random cases with a rate, most of them small, a separate search from other random starts gave one over ten times higher in 1 (2%), by 300,000 times, and over ten times lower in 2.", "DFT refines only the potential's lowest saddle for a stage, unless that fails. "], "molecules": {"VOCl3": {"spin": "singlet", "charges_e": ["V +0.45"], "dipole_D": 0.34, "symmetry_number": 3}, "SiH4": {"spin": "singlet", "reacting_bonds": ["H–Si 1.48 Å, order 0.96"], "dipole_D": 0.0, "symmetry_number": 12}, "V(SiH3)(OH)Cl3": {"spin": "singlet", "reacting_bonds": ["V–Si 2.51 Å, order 0.73", "H–O 0.97 Å, order 0.93"], "charges_e": ["V +0.33"], "dipole_D": 2.41, "symmetry_number": 1}}, "the_parted_bond_in_the_product": "H–Si 4.34 Å, order 0.00", "reaction_enthalpy_at_298_K_kJ_mol": {"ωB97M-V": 67.8, "PW6B95-D3(BJ)": 72.6, "PBE0-D3(BJ)": 73.0, "r²SCAN-D4": 103.8, "CCSD(T)": 95.0, "range": "36.0 kJ/mol, 44% of their mean size", "signs": "agree"}, "of_which_zero_point_kJ_mol": 8.9, "reaction_entropy_at_298_K_J_mol_K": -111.2, "ωB97M-V_reaction_free_energy_at_1_bar_kJ_mol": {"100 °C": 110.0, "200 °C": 121.7, "300 °C": 133.1, "400 °C": 144.4}, "paths": [{"whole_spin": "singlet", "tries": 192, "path": "The lowest found. A lower one may exist.", "stages": [{"saddle_between": "the reactants' complex and the product, by descents in DFT", "imaginary_mode_cm-1": "1488i", "enthalpy_over_the_free_reactants_at_298_K_kJ_mol": {"ωB97M-V": 166.4, "PW6B95-D3(BJ)": 159.3, "PBE0-D3(BJ)": 151.5, "r²SCAN-D4": 162.0, "CCSD(T)": 165.0, "range": "14.9 kJ/mol, 9% of their mean size", "signs": "agree"}, "of_which_zero_point_kJ_mol": 1.5, "entropy_at_298_K_J_mol_K": -146.9, "parting": ["H–Si 1.90 Å, order 0.24"], "forming": ["V–Si 2.62 Å, order 0.66", "H–O 1.27 Å, order 0.41"], "other_bonds_between_the_two": ["V–H 1.77 Å, order 0.26"], "charge_on_the_first_reactants_atoms_e": -0.18, "structure_Å": "V 0.00 0.00 0.00; Cl -0.15 0.54 2.09; Cl 2.17 0.27 -0.15; Cl -1.74 1.17 -0.66; O -0.29 -1.51 -0.47; Si 0.48 0.71 -2.48; H 0.76 2.11 -2.14; H 1.66 0.03 -3.07; H -0.69 0.58 -3.38; H 0.00 -0.87 -1.53"}]}], "rates": {"°C": [100, 200, 300, 400], "log10_rate_constant_cm3_per_molecule_and_s": {"ωB97M-V": [-36.6, -31.8, -28.6, -26.3], "PW6B95-D3(BJ)": [-35.6, -31.0, -28.0, -25.7], "PBE0-D3(BJ)": [-34.5, -30.2, -27.3, -25.1], "r²SCAN-D4": [-36.0, -31.4, -28.2, -26.0], "CCSD(T)": [-36.4, -31.7, -28.5, -26.2], "range": [2.1, 1.6, 1.3, 1.2]}, "ωB97M-V_log10_chance_per_collision": [-27.2, -22.5, -19.3, -17.0], "ωB97M-V_limited_at_300_°C_by": "a saddle", "ωB97M-V_tunnelling_factor_at_the_highest_saddle": [6.4, 2.7, 1.9, 1.6]}, "doubts": ["A single product has to lose its energy in collisions, so at a reactor's low pressure the rate can be far lower, or the product may fall apart in another way.", "Some of these results are doubtful; see the notes after them."], "notes_on_the_results": {"doubts": ["In ωB97X-D3(BJ) V(SiH3)(OH)Cl3 has a singlet form at least 76 kJ/mol lower, in which a new Cl–Si bond has formed and a ligand has left the V, so it may not last.", "CCSD(T) is unsure for the singlet saddle, whose T1 diagnostic is 0.045."]}, "run_times": ["search over shapes, conformers and spins, with the learned potential OrbMol-v2, 3 runs (5 to 10 atoms): 13 to 53 s each on 4 vCPUs (AMD EPYC, Intel Xeon).", "ωB97X-D3(BJ) relaxations and vibrations, and single points in four functionals, in PySCF, 2 runs (5 to 10 atoms): 162 to 1,121 s each on 8 vCPUs (AMD EPYC).", "ωB97X-D3(BJ) relaxations and vibrations, and single points in four functionals, in PySCF (5 atoms): 24 s on 4 vCPUs (AMD EPYC).", "search for a reaction's path, with the learned potential OrbMol-v2, 2 runs (10 atoms): 126 to 311 s each on 16 vCPUs (AMD EPYC, Intel Xeon).", "ωB97X-D3(BJ) saddle search and vibrations, and single points in four functionals, in PySCF (10 atoms): 1,505 s on 8 vCPUs (AMD EPYC).", "CCSD(T) in a triple-zeta basis, and MP2 in that and a quadruple-zeta one, in PySCF, 2 runs (10 atoms): 1,991 to 2,055 s each on 16 vCPUs (AMD EPYC).", "CCSD(T) in a triple-zeta basis, and MP2 in that and a quadruple-zeta one, in PySCF (5 atoms): 396 s on 8 vCPUs (AMD EPYC).", "CCSD(T) in a triple-zeta basis, and MP2 in that and a quadruple-zeta one, in PySCF (5 atoms): 38 s on 4 vCPUs (AMD EPYC)."]}